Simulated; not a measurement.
{"formula": "La3Ni2Ru4", "space_group": "P-1", "property": "orbital make-up of the electronic states", "method": {"name": "r²SCAN, with Löwdin's projections of the states", "program": "our DFT code", "known_error": "In our tests on 61 crystals, our DFT code and VASP agreed within 0.05 eV on a centre and 1 point on a share nine times in ten, but another choice of orbitals often changes a share by 10 to 60% of itself, and typically moves a centre by 0.1 eV, or by 0.3 for an early metal's d and 0.7 for a metal's p."}, "notes": ["Our DFT code projects the states on free atoms' orbitals, made orthogonal by Löwdin's method, and our own script averages over energy, so counts and shares are approximate.", "A shell's centre is the mean energy of the middle 80% of its filled states, over all its element's atoms, and its marks are the means around their 10% and 90% points. Its count includes its share of the bonds, so a formally empty shell has one too.", "Energies are from the Fermi level, and states are counted down to −12 eV, or −17 for La 5d. A shell may have gaps between its marks, so its centre is a mean and needn't be a level. Weight in a distant band can pull a mark far out, and the centre too.", "Densities of states are of both spins, and are converged to about 5%, except beside narrow peaks and in dips. Those at the Fermi level are averaged over about 0.1 eV, so beside a steep edge they take in its tail.", "The rest of the states lies in shells that aren't named, such as most elements' outer s, or in no orbital, as between the atoms. Most metals' empty p shells aren't projected on, so their neighbours' counts and shares take in part of that weight.", "The d shell of La is wide enough to take in part of the neighbours' states, so its weight in the filled states and at the Fermi level can be too high.", "The f shell of La is empty in the free atom, so its count is mixed in from other states, and its weight in the filled states and at the Fermi level depends much on the projection."], "values": {"filled_shells": {"La 5d": {"electrons_per_atom": 2.3, "centre_eV": -2.52, "lower_mark_eV": -4.6, "upper_mark_eV": -0.8}, "La 4f": {"electrons_per_atom": 0.3, "centre_eV": -1.63, "lower_mark_eV": -3.4, "upper_mark_eV": -0.4}, "Ni 3d": {"electrons_per_atom": 8.8, "centre_eV": -1.68, "lower_mark_eV": -2.9, "upper_mark_eV": -0.7}, "Ru 4d": {"electrons_per_atom": 7.3, "centre_eV": -2.28, "lower_mark_eV": -4.1, "upper_mark_eV": -0.6}}, "states_at_the_fermi_level_per_eV_per_atom": 0.69, "mean_states_per_eV_per_atom_in_ranges_from_the_fermi_level": {"−1.5 to 0 eV": 1.48, "−0.3 to 0 eV": 0.78, "0 to 0.3 eV": 0.76, "0 to 1.5 eV": 0.76}, "shares_at_the_fermi_level_percent": {"Ru 4d": 60, "Ni 3d": 17, "La 5d": 13, "La 4f": 3, "the rest": 8}, "states_at_the_fermi_level_per_eV_per_atom_of_its_element": {"La 5d": 0.26, "La 4f": 0.056, "Ni 3d": 0.52, "Ru 4d": 0.92}}, "structure": {"cell": {"a": 5.319, "b": 5.418, "c": 13.002, "alpha": 89.06, "beta": 85.6, "gamma": 60.11}, "sites": [["La", "2i", 0.161, 0.1725, 0.5413], ["La", "2i", 0.1749, 0.1593, 0.7942], ["La", "2i", 0.4949, 0.5044, 0.8753], ["Ni", "1a", 0, 0, 0], ["Ni", "1c", 0, 0.5, 0], ["Ni", "2i", 0.3349, 0.8315, 0.3326], ["Ru", "1d", 0.5, 0, 0], ["Ru", "1h", 0.5, 0.5, 0.5], ["Ru", "2i", 0.1632, 0.6671, 0.6687], ["Ru", "2i", 0.1652, 0.1634, 0.1624], ["Ru", "2i", 0.3335, 0.333, 0.3317]], "relaxed_in": "r²SCAN", "starting_structure": "a guess, made by putting other elements into another crystal's structure, and relaxing or resizing it with learned potentials"}, "ground_state": {"method": "r²SCAN", "program": "our DFT code", "energy_above_hull_meV_per_atom": 4, "magnetic_order": "none"}, "notes_on_the_results": {"notes": ["Within 1.5 eV of the Fermi level the density of states, per eV and atom and averaged over about 0.1 eV, is highest (1.88) at −0.75 eV. Within 1.5 eV of the Fermi level it is lowest (0.69) at the Fermi level."]}, "run_times": {"this_property": ["Our DFT code, r²SCAN single point with density of states (18 atoms, 192 k-points, 980-point k-mesh for the density of states): 2.8 min on 16 vCPUs (AMD EPYC)."]}}